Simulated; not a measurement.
{"reaction": "Co(acac)2 + HN(CH3)2 → Co(N(CH3)2)(acac) + Hacac", "what": "Protolysis in the gas: the N(CH3)2 of HN(CH3)2 takes the place of acac on Co, and that leaves with its H.", "abbreviations": {"Hacac": "acetylacetone (enol), C5H8O2", "acac": "acetylacetonate, C5H7O2"}, "about": "One reaction of two uncharged molecules in the gas. The first is a precursor for atomic layer or chemical vapour deposition, a fragment of one or the product of its earlier exchanges, and the other a co-reactant, etchant, by-product or radical that it may meet. Such reactions run where doses overlap, and are only analogues of those on a surface. The reaction was listed by rule, so the same pair may react faster in another way, and its molecules may never have been made. Each is taken as a monomer, though some, such as BH3 and many of Al's, dimerise. Formulas show which atoms are joined, and no multiple bonds.", "method": {"program": "PySCF 2.15.1, in Gaussian basis sets with density fitting. Elements beyond Kr have scalar-relativistic core potentials, and lighter ones no relativity.", "search": "The learned potential OrbMol-v2 searched each molecule's shapes, conformers and spins. It sought the path from random guesses with the bonds half made, and by drawing the free molecules together, and followed each saddle down on both sides. Isomers of one complex are taken to interconvert freely.", "structures": "The lowest few forms of each molecule and the lowest path's saddles were relaxed in ωB97X-D3(BJ), in def2-TZVP with def2-SVP on C and H. So were that path's intermediates, and the reactants' complex and the deepest one where the potential binds them by over 34 kJ/mol, in one whole spin. That functional also gave the harmonic vibrations (by finite differences), the dipoles, the Mayer bond orders and the Hirshfeld charges, whose free atoms are spherical, spin-restricted Hartree–Fock ones.", "energies": "Single points on those structures in def2-TZVPD, with no counterpoise correction. ωB97M-V is the main method, and each molecule has the spin that is lowest in it. Open shells are unrestricted, and so is a singlet saddle, pair's complex or molecule with a partly filled d shell, where ωB97X-D3(BJ) finds that lower. Those states were tested for stability only in that functional, from which the others start. The d⁰ molecules of Cr, Ru and Os were tested too, unless a doubt says otherwise, but are taken as open shells only where all four functionals prefer that by 8 kJ/mol or more, since exact exchange favours it. Other singlet molecules are restricted and untested. r²SCAN has no exact exchange, and usually puts barriers too low. Spin–orbit coupling is left out, but for the levels of free O, OH and halogen atoms, which are from separate first-order PBE0 runs in our DFT code.", "thermal_terms": "Ideal gases at 1 bar, of rigid rotors with unscaled harmonic vibrations, each in one conformer. The entropy of modes under about 100 cm⁻¹ is damped by Grimme's formula. All the methods share these terms.", "rates": "Transition-state theory from the free reactants over each saddle, with Eckart's tunnelling. That is in series with their meeting, as hard spheres 5 Å across, and with the products' parting, by detailed balance with such a meeting (or for a single product, with its falling apart at kT/h). They're forward rates, in the limit of high pressure, with any complex in a steady state. An error of 10 kJ/mol changes one eightfold at 300 °C. The shared entropies' error can be tenfold too, and isn't in the spread."}, "known_errors": ["Against measurements on small molecules, ωB97M-V missed three of our five marks. Its reaction enthalpies are off by 7 kJ/mol on average (8%) in 27 cases with no transition metal, which passed, and by 20 (24%) in 14 with one, which missed. Its 16 rates of abstraction are off threefold on average, which passed. Its 12 other rates are off twentyfold, and their changes between like cases by 106%, which missed. The worst are its only two of transition metals: Ti(NMe2)4 with NH3 is ten million times too slow, for no known reason, and Fe(CO)4 with H2, which changes spin, 20,000 times too fast. Its 20 activation energies are off by 7 kJ/mol (42%), which missed. In that order CCSD(T), which lacks that Ti case, is off by 6%, 16%, elevenfold, eightfold and 21%. Four more cases have no calculated rate. Nearly all the rates are of silanes and germanes, and none is of Mo, W, Ru, Rh or Ir, nor of an exchange between centres, a silylation, an addition to an oxo or a transfer of O.", "In 47 random cases with a rate, most of them small, a separate search from other random starts gave one over ten times higher in 1 (2%), by 300,000 times, and over ten times lower in 2.", "DFT refines only the potential's lowest saddle for a stage, unless that fails. "], "molecules": {"Co(acac)2": {"spin": "quartet", "reacting_bonds": ["Co–O 1.95 Å, order 0.48; summed over that group's 2 donor atoms, 0.97"], "charges_e": ["Co +0.43"], "dipole_D": 0.01, "symmetry_number": 4}, "HN(CH3)2": {"spin": "singlet", "reacting_bonds": ["H–N 1.01 Å, order 0.98"], "dipole_D": 1.07, "symmetry_number": 1}, "Co(N(CH3)2)(acac)": {"spin": "quartet", "reacting_bonds": ["Co–N 1.82 Å, order 0.98"], "charges_e": ["Co +0.43"], "dipole_D": 2.56, "symmetry_number": 2}, "Hacac": {"spin": "singlet", "reacting_bonds": ["H–O 1.01 Å, order 0.86"], "dipole_D": 3.23, "symmetry_number": 1}}, "reaction_enthalpy_at_298_K_kJ_mol": {"ωB97M-V": 157.2, "PW6B95-D3(BJ)": 151.7, "PBE0-D3(BJ)": 144.3, "r²SCAN-D4": 137.4, "range": "19.8 kJ/mol, 13% of their mean size", "signs": "agree"}, "of_which_zero_point_kJ_mol": -4.8, "reaction_entropy_at_298_K_J_mol_K": 33.9, "ωB97M-V_reaction_free_energy_at_1_bar_kJ_mol": {"100 °C": 144.6, "200 °C": 141.4, "300 °C": 138.1, "400 °C": 134.9}, "paths": [{"whole_spin": "quartet", "tries": 72, "path": "The lowest found. A lower one may exist.", "stages": [{"no_barrier": "On the potential the free products can fall together into the reactants' complex with no barrier. ωB97X-D3(BJ) single points at 16 places on that approach, from -19 to -219 kJ/mol over those molecules in their lowest spins, show none over 4 kJ/mol, though one between two of them wouldn't show, and that functional and basis tend to bind more than ωB97M-V does."}], "lowest_complexes_found": [{"what": "the reactants' complex", "enthalpy_over_the_free_reactants_at_298_K_kJ_mol": {"ωB97M-V": -59.1, "PW6B95-D3(BJ)": -51.4, "PBE0-D3(BJ)": -50.3, "r²SCAN-D4": -52.4, "range": "8.8 kJ/mol, 17% of their mean size", "signs": "agree"}, "entropy_at_298_K_J_mol_K": -155.0, "parting": ["Co–O 1.99 Å, order 0.48; summed over that group's 2 donor atoms, 0.84", "H–N 1.02 Å, order 0.95"], "forming": ["Co–N 2.13 Å, order 0.36", "H–O 2.48 Å, order 0.00"], "charge_on_the_first_reactants_atoms_e": -0.21, "spin_on_them": 2.94}]}], "rates": {"no_saddle": "The methods enter only by the reaction's free energy, so their agreement says nothing of the rate's error.", "°C": [100, 200, 300, 400], "log10_rate_constant_cm3_per_molecule_and_s": {"ωB97M-V": [-29.8, -25.1, -22.1, -19.9], "PW6B95-D3(BJ)": [-29.0, -24.5, -21.6, -19.5], "PBE0-D3(BJ)": [-28.0, -23.7, -20.9, -18.9], "r²SCAN-D4": [-27.0, -22.9, -20.3, -18.4], "range": [2.8, 2.2, 1.8, 1.5]}, "ωB97M-V_log10_chance_per_collision": [-20.4, -15.7, -12.7, -10.6], "ωB97M-V_limited_at_300_°C_by": "the products' parting, so this is only a ceiling, and the need to line up can make the real rate far lower"}, "run_times": ["search over shapes, conformers and spins, with the learned potential OrbMol-v2 (29 atoms): 114 s on 16 vCPUs (Intel Xeon).", "ωB97X-D3(BJ) relaxations and vibrations, and single points in four functionals, in PySCF, 2 runs (24 to 29 atoms): 8,994 to 11,269 s each on 16 vCPUs (AMD EPYC, Intel Xeon).", "search over shapes, conformers and spins, with the learned potential OrbMol-v2, 3 runs (10 to 24 atoms): 25 to 158 s each on 4 vCPUs (AMD EPYC).", "ωB97X-D3(BJ) relaxations and vibrations, and single points in four functionals, in PySCF (10 atoms): 95 s on 4 vCPUs (AMD EPYC).", "ωB97X-D3(BJ) relaxations and vibrations, and single points in four functionals, in PySCF (15 atoms): 399 s on 8 vCPUs (AMD EPYC).", "search for a reaction's path, with the learned potential OrbMol-v2 (39 atoms): 1,217 s on 16 vCPUs (Intel Xeon).", "ωB97X-D3(BJ) single points along a path, in PySCF (39 atoms): 11,626 s on 32 vCPUs (AMD EPYC).", "ωB97X-D3(BJ) relaxation of a complex, its vibrations, and single points in four functionals, in PySCF (39 atoms): 28,595 s on 32 vCPUs (AMD EPYC)."]}